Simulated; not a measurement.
{"material": "P4/nmm ThOS(001) on P4/nmm PrOI(001)", "family": "junctions of semiconductors and insulators", "design": {"substrate": "PrOI", "film": "ThOS", "fit": 1}, "method": "One abrupt interface between two stoichiometric slabs in vacuum, at 0 K, with the film strained to the substrate. Indices are on the axes of each space group's standard setting. Each crystal was relaxed beforehand in r²SCAN+rVV10 in VASP. The learned potential PET-MAD ranked its faces and endings, and with D3 chose the arrangement, and but for magnetic metals and some other magnets set the film's thinning and inner displacements and each slab's far face, which DFT holds as they are. r²SCAN+rVV10 in our DFT code (PAW, 480 eV, dipole correction) relaxed up to 6 Å on each side of the interface, and the same atoms of each slab alone, for up to three pairs of endings. The values are those of the pair with the highest work of separation less the cost of its two cuts, which is the potential's less what the bare slabs gain in DFT. Band edges are those of the unstrained bulk crystals in HSE06, plus any spin–orbit shift from r²SCAN in VASP, lined up by the atoms' potentials in each slab's middle, and followed to the interface along any field there.", "check_against_measurements": {"summary": "The valence offsets were compared with published measurements on 103 pairs, whatever face was measured, and the conduction offsets on 40, many of them derived from measured gaps. They were 0.91 and 0.93 eV off (root mean square). Half of the valence offsets were within 0.38 eV, but 19 missed by over 1 eV, and the worst by 3.9 eV. Sorted afterwards, those with a face that is said to be made neutral by a partly filled plane, or with a warning of a field, did no better than predicting no change, and those with a gap of over 6 eV were about 1.2 eV off. The work and the dipole are unchecked. About a fifth of the library was added after this comparison: most of its magnets, ordered alloys and semimetals, every crystal of over 24 atoms, and those with Pr, Nd or a noble gas.", "properties": {"valence offset": {"bar": "missed, with a mean error in a change of 0.92 eV, against a bar of 0.35 and 1.76 for predicting no change", "least_change_taken_as_resolved": "0.95 eV"}, "conduction offset": {"bar": "missed, with a mean error in a change of 0.70 eV, against a bar of 0.35 and 1.42 for predicting no change", "least_change_taken_as_resolved": "0.95 eV"}}}, "warnings": ["The 4f electrons of Pr are held in the core, as for a trivalent atom, by pslibrary's PAW files with an added f projector that was set by agreement with VASP.", "In real PrOI, 4f levels can lie inside this gap, which may then be narrower by over 1 eV, with a higher valence edge, and neither code has them.", "Nothing tests how far the two crystals would react in time, or whether this interface could be grown. Other faces, endings or oxygen contents can give very different values."], "substrate": {"formula": "PrOI", "space_group": "P4/nmm", "lattice_lengths_A": [4.105, 4.105, 9.232], "face": "(001)", "cells_in_the_ending": 1, "outer_planes_before_relaxing": "I, Pr at 1.9 Å", "on_the_relaxed_bare_face": "each element's outermost atom lies at a depth of 0.0 Å for I, 1.9 Å for Pr and 3.1 Å for O", "hse06_gap_eV": 4.32, "r2scan_rvv10_gap_without_spin_orbit_coupling_eV": 4.03, "spin_orbit_coupling_included": true, "bare_ionisation_energy_eV": 6.77, "bare_electron_affinity_eV": 2.45}, "film": {"formula": "ThOS", "space_group": "P4/nmm", "lattice_lengths_A": [3.967, 3.967, 6.753], "face": "(001)", "cells_in_the_ending": 1, "outer_planes_before_relaxing": "S, Th at 1.1 Å, O₂ at 2.4 Å", "on_the_relaxed_bare_face": "each element's outermost atom lies at a depth of 0.0 Å for S, 1.1 Å for Th and 2.4 Å for O", "note": "The lattice lengths are the unstrained crystal's, and the bare levels the strained film's.", "hse06_gap_eV": 1.85, "r2scan_rvv10_gap_without_spin_orbit_coupling_eV": 1.46, "spin_orbit_coupling_included": true, "bare_ionisation_energy_eV": 6.81, "bare_electron_affinity_eV": 4.97}, "fit": "1 cell of ThOS(001) on 1 of PrOI(001), with [010] along [100], in 16.8 Å² and 36 atoms; the film is strained by +3.5% and +3.5% in the plane and −3.5% along its normal", "values": {"valence_offset_eV": 0.67, "conduction_offset_eV": -1.8, "work_of_separation_J_per_m2": 0.53, "shortest_distance_across_A": 3.49, "interface_dipole_eV": 0.72, "alignment": "straddling (type I), with the lower conduction edge in ThOS and the higher valence edge in ThOS"}, "standard_errors": {}, "definitions": {"valence_offset_eV": "The film's valence edge less the substrate's.", "conduction_offset_eV": "The film's conduction edge less the substrate's.", "work_of_separation_J_per_m2": "The energy to part the interface into two relaxed slabs, with the film still strained.", "shortest_distance_across_A": "The shortest distance between an atom of the substrate and one of the film.", "interface_dipole_eV": "How far joining raises the film's levels against the substrate's, from where a common vacuum level puts them."}, "search": ["the learned potential PET-MAD, with D3's dispersion, relaxed 32 placings, and has a work of separation of 0.50 J/m² for this one", "PrOI ends, before relaxing and in one cell of its face, in I, Pr at 1.9 Å", "ThOS ends, before relaxing and in one cell of its face, in S, Th at 1.1 Å, O₂ at 2.4 Å", "the potential has no spin, and was given La in place of Pr"], "other_endings": [], "bonding": "shortest distance across 3.49 Å (Th–I, the film's atom first); contacts within 1.17 times their covalent radii and 0.7 Å of both atoms' shortest: Th–I 5.9 per nm² at 3.49 Å", "structure": {"cell_A": [[4.105, 0.0, 0.0], [0.0, 4.105, 0.0], [0.0, 0.0, 56.0]], "symbols": "I Pr O O Pr I I Pr O O Pr I S Th O O Th S S Th O O Th S S Th O O Th S S Th O O Th S", "substrate_atoms": 12, "positions_from_the_learned_potential_A": [[2.05, 4.1, 7.0], [0.0, 2.05, 8.93], [0.0, 4.1, 10.14], [2.06, 2.05, 10.14], [2.05, 0.0, 11.36], [0.0, 2.05, 13.24], [2.05, 0.0, 16.36], [0.0, 2.05, 18.24], [0.0, 4.1, 19.46], [2.06, 2.05, 19.46], [2.05, 0.0, 20.67], [0.0, 2.05, 22.46], [4.1, 2.05, 49.0], [2.06, 4.09, 47.92], [0.01, 4.1, 46.67], [2.06, 2.04, 46.67], [0.01, 2.04, 45.4], [2.06, 4.1, 44.35], [0.01, 2.05, 42.51], [2.06, 4.1, 41.45], [0.01, 4.1, 40.17], [2.06, 2.05, 40.17], [0.01, 2.04, 38.88], [2.06, 4.1, 37.83], [0.01, 2.05, 35.99], [2.06, 4.1, 34.93], [0.01, 4.1, 33.65], [2.06, 2.05, 33.65], [0.01, 2.04, 32.36], [2.06, 4.1, 31.31], [0.01, 2.05, 29.47], [2.06, 4.1, 28.41], [0.01, 4.1, 27.15], [2.06, 2.05, 27.16], [0.01, 2.04, 25.89], [2.06, 0.0, 24.83]], "relaxed_positions_A": [[2.05, 4.1, 7.0], [0.0, 2.05, 8.93], [0.0, 4.1, 10.14], [2.06, 2.05, 10.14], [2.05, 0.0, 11.36], [0.0, 2.05, 13.24], [2.05, 0.0, 16.36], [0.0, 2.05, 18.24], [0.0, 4.1, 19.42], [2.05, 2.05, 19.42], [2.05, -0.0, 20.61], [0.0, 2.05, 22.39], [4.1, 2.05, 49.01], [2.05, 4.1, 47.92], [0.01, 4.1, 46.67], [2.06, 2.05, 46.68], [0.0, 2.05, 45.41], [2.06, 4.1, 44.36], [0.01, 2.05, 42.51], [2.06, 4.1, 41.46], [0.01, 4.1, 40.17], [2.06, 2.05, 40.18], [0.01, 2.05, 38.89], [2.06, 4.1, 37.84], [0.01, 2.05, 35.99], [2.06, 4.1, 34.94], [0.01, 4.1, 33.65], [2.06, 2.05, 33.66], [0.01, 2.05, 32.37], [2.06, 4.1, 31.32], [0.01, 2.05, 29.47], [2.06, 4.1, 28.43], [0.01, 4.1, 27.16], [2.06, 2.05, 27.16], [0.0, 2.05, 25.88], [2.06, -0.0, 24.78]], "largest_force_eV_per_A": 0.008}, "notes_on_the_results": {"warnings": ["In the slab of ThOS, the elements' potentials have shifted from the bulk's by amounts that differ by 0.30 eV, and their mean places its edges."]}, "run_times": ["structure search with the learned potential PET-MAD and D3 (36 atoms): 98 s on 16 vCPUs (AMD EPYC).", "r²SCAN+rVV10 potentials and edges of a bulk crystal in our DFT code, 2 runs (6 atoms): 8 to 9 s each on 16 vCPUs (Intel Xeon).", "HSE06 band edges of a bulk crystal in our DFT code (6 atoms): 26 s on 16 vCPUs (AMD EPYC).", "HSE06 band edges of a bulk crystal in our DFT code (6 atoms): 6 s on 16 vCPUs (AMD EPYC).", "r²SCAN+rVV10 relaxation of a slab in our DFT code, 3 runs (12 to 36 atoms): 20 to 91 s each on 16 vCPUs (AMD EPYC, Intel Xeon).", "r²SCAN+rVV10 single point of a slab in our DFT code, 3 runs (12 to 36 atoms): 12 to 55 s each on 16 vCPUs (Intel Xeon)."]}